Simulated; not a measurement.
{"property": "local vibrational modes of a defect", "host": "crystalline InGaZnO₄, with Ga and Zn ordered in rows", "formula": "InGaZnO4", "defect": "Mg on a site of Zn", "symbol": "Mg_Zn", "charge": "0", "space_group_of_the_host": "P2/m", "series": ["Local modes of an atom on a site of Zn in crystalline InGaZnO₄, with Ga and Zn ordered in rows", "Local modes of Mg_Zn in crystalline InGaZnO₄, with Ga and Zn ordered in rows, by charge", "Local modes of Mg_Zn(0) across hosts"], "method": "Every value is calculated by DFT, and not measured, in the plane-wave PAW program VASP 6.6.1, and is in the meta-GGA r²SCAN unless it's under another method's name. The cell has 84 sites, on the lattice of r²SCAN in our DFT code, with one mean-value k-point, a cutoff of 500 eV and the PAW files Ga_d_GW, In_d, Mg, O_GW_new and Zn_GW. Each run began with a rough one in PBEsol. The form and spin that it starts from were the lowest at this charge in HSE06, in a search of many sites, shapes and spins in our DFT code, on an earlier build, in which this charge is stable for some Fermi levels. That leaves out states whose carrier spreads into the host's bands. Such a search misses a lower form in about 4% of cases. r²SCAN relaxed that start, and moved the light atom (Mg#1) by ±0.02 Å along three axes. The other force constants began as the perfect supercell's in r²SCAN, with guessed springs for new bonds. Those that a local mode needs were then calculated, by further moves along it, until at least 95% of it lay along calculated moves. That analysis is by our own code. To compare methods, the screened hybrid HSE06 and the GGAs PBEsol and RPBE were each set to relax the defect in that cell, and to move one light atom there along its stiffest axis. All keep that one lattice. Each method's own would change its values. There is no dispersion term, spin–orbit coupling, temperature or zero-point expansion of the lattice.", "lab_check": "For modes of heavier atoms, r²SCAN passed a check against 45 measured lines in semiconductors, with none in an oxide. It found no mode for one. Its harmonic values of the rest were 2.0% off on average and 9% at worst, and its changes between defects in one host were 8% off, with the right sign in 269 of the 270 that were over 3%. HSE06 was about 2% off, and PBEsol and RPBE 3 to 4% too low. Over both H and heavier atoms, 45 isotope shifts were 4.6% off. Most of the measured lines were read in abstracts, reviews and tables, and no mode in a gap of the host's bands was among them.", "known_error": "In 95 defects in oxides, nitrides and other crystals with wide gaps, a cell of about twice this size changed local modes by 0.5% on average and 2.6% at most, but for one that relaxed otherwise. A 2×2×2 k-mesh changed those of about 120 defects by 0.2% on average and 3% at most. Harder PAW files at 950 eV changed 115 defects' modes by 0.5% on average and 7% at most. Moving every atom changed three defects' by at most 0.2%. A mode near a band's edge can count as local in one cell and not in another, and one can be missed if it's weakly localised, above all in a gap, or if it lies mostly on a displaced neighbour. Under 1,000 cm⁻¹ HSE06's values, which come from its forces, are now and then rough. ", "definitions": "A local mode here lies outside the perfect crystal's phonon bands (over 1% above their top, or in a gap and 2.5% clear of them), and has at least 30% of its kinetic energy on the light atoms and their neighbours. The defect's other atoms may have modes of their own, which are given apart, and only where they were calculated and lie over 2% above the bands. The point group is that of the atoms within about 3 Å of the defect, to 0.05 Å. Modes that it makes degenerate are given as one, at their mean, since the cell's shape and its k-points can split them, and can lower the point group too. Wavenumbers are harmonic unless they're called anharmonic, and are for each element's commonest isotope. Whether a mode shows in infrared absorption or Raman scattering isn't calculated. A light atom's force constants and own wavenumbers are with every other atom held, along its three principal axes, and aren't lines of a spectrum. Its quartiles are those of the wavenumbers among which its kinetic energy along that axis is shared once all atoms move. Inside the host's bands these are rough, since they rest mostly on the perfect crystal's force constants, and are no sharp lines. A small v is a vacancy.", "structure_in_r²SCAN": {"shape": "One Mg lies on a 5-fold site of Zn, with 5 O at 1.97 to 2.21 Å.", "point_group": "Cs", "atoms_Å": {"Mg#1": "0.000 0.000 0.000", "O#2": "0.062 1.940 0.316", "O#3": "1.712 -0.917 0.314", "O#4": "-1.708 -0.985 0.198", "O#5": "-0.020 -0.012 -1.994", "O#6": "0.066 0.038 2.206"}, "largest_force_left_eV/Å": 0.004}, "electrons_in_r²SCAN": {"net_spin_μB": 0, "least_gap_within_one_spin_at_the_k_point_eV": 2.94, "energies_of_other_net_spins_above_it_unrelaxed_eV": {"2 μB": 2.93}}, "top_of_the_host's_phonon_bands_in_r²SCAN": "697 cm⁻¹, from the force constants of a perfect cell of 168 sites. Those lack the long-range field of the longest longitudinal optical waves, which may lie higher, or in a gap. Without that field a gap among the optical bands can also close, and a mode in it then isn't listed.", "local_modes": "In r²SCAN none was found about Mg#1, whose motion is shared among the host's own modes, or only weakly localised.", "light_atoms_in_r²SCAN": [{"atom": "Mg#1", "neighbours_Å": {"O#2": 1.967, "O#3": 1.967, "O#4": 1.982, "O#5": 1.994, "O#6": 2.207}, "principal_axes": [{"axis": "0.83 0.54 0.14", "force_constant_eV/Å²": 14.7, "own_wavenumber_cm⁻¹": 409, "quartiles_cm⁻¹": [320, 370, 490]}, {"axis": "0.54 -0.84 0.00", "force_constant_eV/Å²": 14.4, "own_wavenumber_cm⁻¹": 405, "quartiles_cm⁻¹": [330, 340, 510]}, {"axis": "0.12 0.07 -0.99", "force_constant_eV/Å²": 10.4, "own_wavenumber_cm⁻¹": 343, "quartiles_cm⁻¹": [260, 320, 360]}]}], "own_wavenumber_of_Mg#1_along_its_stiffest_axis": {"by_method_cm⁻¹": {"r²SCAN": 409, "HSE06": 403, "PBEsol": 396, "RPBE": 417}, "methods'_range_as_%_of_their_mean": 5.1}, "bonds_by_method_Å": {"mean from Mg#1 to O#2, O#3, O#4 and O#5": {"r²SCAN": 1.977, "HSE06": 1.982, "PBEsol": 1.984, "RPBE": 1.967}}, "host_crystal": {"primitive_cell_Å": ["6.6346 0.0248 0.0275", "-1.6479 2.8543 0.0000", "1.6985 0.9806 8.6074"], "supercell_matrices": {"84 sites": [[1, 2, -1], [0, -2, -1], [-1, 2, 0]]}}, "run_times": ["r²SCAN relaxation, force constants and local modes, in VASP, in the small cell (84 atoms): 1,898 s on 16 vCPUs (AMD EPYC).", "HSE06 relaxation and displacements, in VASP, in the small cell (84 atoms): 1,444 s on 32 vCPUs (AMD EPYC).", "PBEsol relaxation and displacements, in VASP, in the small cell (84 atoms): 454 s on 16 vCPUs (AMD EPYC).", "RPBE relaxation and displacements, in VASP, in the small cell (84 atoms): 514 s on 16 vCPUs (Intel Xeon).", "r²SCAN single point at another spin, in VASP, in the small cell (84 atoms): 559 s on 16 vCPUs (AMD EPYC)."]}